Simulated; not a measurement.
{"material": "I4/mmm RbAgO(110) on P6₃/mmc LaSeF(0001)", "family": "junctions of semiconductors and insulators", "design": {"substrate": "LaSeF", "film": "RbAgO", "fit": 1}, "method": "One abrupt interface between two stoichiometric slabs in vacuum, at 0 K, with the film strained to the substrate. Indices are on the axes of each space group's standard setting. Each crystal was relaxed beforehand in r²SCAN+rVV10 in VASP. The learned potential PET-MAD ranked its faces and endings, and with D3 chose the arrangement, and but for magnetic metals and some other magnets set the film's thinning and inner displacements and each slab's far face, which DFT holds as they are. r²SCAN+rVV10 in our DFT code (PAW, 480 eV, dipole correction) relaxed up to 6 Å on each side of the interface, and the same atoms of each slab alone, for up to three pairs of endings. The values are those of the pair with the highest work of separation less the cost of its two cuts, which is the potential's less what the bare slabs gain in DFT. Band edges are those of the unstrained bulk crystals in HSE06, plus any spin–orbit shift from r²SCAN in VASP, lined up by the atoms' potentials in each slab's middle, and followed to the interface along any field there.", "check_against_measurements": {"summary": "The valence offsets were compared with published measurements on 103 pairs, whatever face was measured, and the conduction offsets on 40, many of them derived from measured gaps. They were 0.91 and 0.93 eV off (root mean square). Half of the valence offsets were within 0.38 eV, but 19 missed by over 1 eV, and the worst by 3.9 eV. Sorted afterwards, those with a face that is said to be made neutral by a partly filled plane, or with a warning of a field, did no better than predicting no change, and those with a gap of over 6 eV were about 1.2 eV off. The work and the dipole are unchecked. About a fifth of the library was added after this comparison: most of its magnets, ordered alloys and semimetals, every crystal of over 24 atoms, and those with Pr, Nd or a noble gas.", "properties": {"valence offset": {"bar": "missed, with a mean error in a change of 0.92 eV, against a bar of 0.35 and 1.76 for predicting no change", "least_change_taken_as_resolved": "0.95 eV"}, "conduction offset": {"bar": "missed, with a mean error in a change of 0.70 eV, against a bar of 0.35 and 1.42 for predicting no change", "least_change_taken_as_resolved": "0.95 eV"}}}, "known_limit": "Our DFT code often warns that a k-mesh, which is shifted off Γ, lacks the crystal's symmetry. For 107 bulk crystals with that warning, the HSE06 gaps were within 0.1 eV of VASP's. Its effect on the slabs is untested.", "warnings": ["Nothing tests how far the two crystals would react in time, or whether this interface could be grown. Other faces, endings or oxygen contents can give very different values."], "caution": "Some of these results are doubtful; see the notes after them.", "substrate": {"formula": "LaSeF", "space_group": "P6_3/mmc", "lattice_lengths_A": [4.205, 4.205, 8.193], "face": "(0001)", "cells_in_the_ending": 2, "outer_planes_before_relaxing": "LaF, Se₂ at 2.0 Å", "on_the_relaxed_bare_face": "each element's outermost atom lies at a depth of 0.0 Å for F, 1.1 Å for La and 2.7 Å for Se", "hse06_gap_eV": 2.45, "r2scan_rvv10_gap_without_spin_orbit_coupling_eV": 2.08, "spin_orbit_coupling_included": true, "bare_ionisation_energy_eV": 4.54, "bare_electron_affinity_eV": 2.1}, "film": {"formula": "RbAgO", "space_group": "I4/mmm", "lattice_lengths_A": [9.968, 9.968, 5.746], "face": "(110)", "cells_in_the_ending": 1, "outer_planes_before_relaxing": "Rb₂AgO₂, Ag₂ at 2.2 Å", "on_the_relaxed_bare_face": "each element's outermost atom lies at a depth of 0.0 Å for Rb, 0.3 Å for Ag and 0.3 Å for O", "note": "The lattice lengths are the unstrained crystal's, and the bare levels the strained film's.", "hse06_gap_eV": 2.88, "r2scan_rvv10_gap_without_spin_orbit_coupling_eV": 1.83, "spin_orbit_coupling_included": true, "bare_ionisation_energy_eV": 3.99, "bare_electron_affinity_eV": 1.11}, "fit": "3 cells of RbAgO(110) on 8 of LaSeF(0001), with [1-1-3] along [41-50], in 122.5 Å² and 228 atoms; the film is strained by +3.3% and −2.4% in the plane and −0.4% along its normal", "values": {"valence_offset_eV": -0.39, "conduction_offset_eV": 0.04, "work_of_separation_J_per_m2": 0.65, "shortest_distance_across_A": 2.19, "interface_dipole_eV": -0.95, "alignment": "between types I and II, as the two conduction edges are nearly level"}, "standard_errors": {}, "definitions": {"valence_offset_eV": "The film's valence edge less the substrate's.", "conduction_offset_eV": "The film's conduction edge less the substrate's.", "work_of_separation_J_per_m2": "The energy to part the interface into two relaxed slabs, with the film still strained.", "shortest_distance_across_A": "The shortest distance between an atom of the substrate and one of the film.", "interface_dipole_eV": "How far joining raises the film's levels against the substrate's, from where a common vacuum level puts them."}, "search": ["the learned potential PET-MAD, with D3's dispersion, relaxed 32 placings of 2 pairs of endings, and has a work of separation of 0.73 J/m² for this one", "LaSeF(0001) is made neutral by a partly filled outer plane, and ends, before relaxing and in 2 cells of its face, in LaF, Se₂ at 2.0 Å", "RbAgO ends, before relaxing and in one cell of its face, in Rb₂AgO₂, Ag₂ at 2.2 Å"], "other_endings": ["in the same DFT with LaSeF ending in Se, La₂F₂ at 2.0 Å, which ranks 0.50 J/m² behind: valence offset +1.75 eV, conduction offset +2.18 eV, dipole −1.37 eV and work of separation 0.22 J/m², with a bare ionisation energy of 7.10 eV for LaSeF and Ag–Se nearest across (its joined cell's furthest atom, of F, moved 0.72 Å; less sure, for charge in r²SCAN's own bands)"], "bonding": "shortest distance across 2.19 Å (O–La, the film's atom first); contacts within 1.17 times their covalent radii and 0.7 Å of both atoms' shortest: O–La 2.4 per nm² at 2.19–2.28 Å, Rb–F 5.7 per nm² at 2.79–3.00 Å, Rb–Se 5.7 per nm² at 3.23–3.58 Å", "structure": {"cell_A": [[-10.513, 3.642, 0.0], [-2.103, -10.926, 0.0], [0.0, 0.0, 56.0]], "symbols": "La F Se Se La F La F Se Se La F La F Se Se La F La F Se Se La F La F Se Se La F La F Se Se La F La F Se Se La F La F Se Se La F La F Se Se La F La F Se Se La F La F Se Se La F La F Se Se La F La F Se Se La F La F Se Se La F La F Se Se La F La F Se Se La F La F Se Se La F La F Se Se La F La F Se Se La F La F Se Se La F Rb Rb Ag O O Ag Ag O O Ag Rb Rb Rb Rb Ag O O Ag Ag O O Ag Rb Rb Rb Rb Ag O O Ag Ag O O Ag Rb Rb Rb Rb Ag O O Ag Ag O O Ag Rb Rb Rb Rb Ag O O Ag Ag O O Ag Rb Rb Rb Rb Ag O O Ag Ag O O Ag Rb Rb Rb Rb Ag O O Ag Ag O O Ag Rb Rb Rb Rb Ag O O Ag Ag O O Ag Rb Rb Rb Rb Ag O O Ag Ag O O Ag Rb Rb", "substrate_atoms": 120, "positions_from_the_learned_potential_A": [[-6.52, 1.09, 8.21], [-9.94, -8.17, 7.1], [-4.21, -7.28, 9.88], [-8.45, -7.31, 9.8], [-8.4, -4.85, 11.87], [-6.32, -6.08, 11.88], [-8.41, 2.42, 11.9], [-6.28, 1.23, 11.91], [-4.21, -7.28, 13.94], [-8.41, -7.28, 13.94], [-6.31, -6.07, 15.99], [-8.41, -4.86, 15.99], [-6.31, 1.21, 15.99], [-8.41, 2.43, 15.99], [-4.21, -7.28, 18.04], [-8.41, -7.28, 18.04], [-8.41, -4.86, 20.09], [-6.31, -6.07, 20.09], [-8.41, 2.43, 20.09], [-6.31, 1.21, 20.09], [-4.21, -7.28, 22.14], [-8.41, -7.28, 22.14], [-6.26, -6.04, 24.17], [-8.37, -4.86, 24.14], [-6.24, 1.18, 24.1], [-8.46, 2.39, 24.53], [-4.2, -7.28, 26.35], [-8.24, -7.26, 26.04], [-8.32, 2.47, 27.19], [-6.85, 1.47, 28.69], [-4.42, -2.56, 8.21], [-5.74, -0.89, 7.1], [-0.0, 0.0, 9.88], [-4.24, -0.02, 9.8], [-6.29, -8.49, 11.87], [-4.22, -9.73, 11.88], [-6.31, -1.22, 11.9], [-4.18, -2.41, 11.91], [0.0, 0.0, 13.94], [-4.21, 0.0, 13.94], [-4.21, -9.71, 15.99], [-6.31, -8.5, 15.99], [-4.21, -2.43, 15.99], [-6.31, -1.21, 15.99], [0.0, 0.0, 18.04], [-4.21, 0.0, 18.04], [-6.31, -8.5, 20.09], [-4.21, -9.71, 20.09], [-6.31, -1.21, 20.09], [-4.21, -2.43, 20.09], [0.0, 0.0, 22.14], [-4.21, 0.0, 22.14], [-4.24, -9.7, 24.22], [-6.27, -8.47, 24.12], [-4.2, -2.41, 24.29], [-6.33, -1.24, 24.19], [-0.24, 0.03, 26.25], [-4.26, 0.09, 26.22], [-6.26, -0.97, 28.07], [-4.6, -2.51, 28.88], [-10.73, -6.2, 8.21], [-12.05, -4.53, 7.1], [-6.31, -3.64, 9.88], [-10.55, -3.66, 9.8], [-10.5, -1.21, 11.87], [-8.43, -2.44, 11.88], [-2.11, -8.5, 11.9], [-10.48, -6.06, 11.91], [-6.31, -3.64, 13.94], [-10.51, -3.64, 13.94], [-8.41, -2.43, 15.99], [-10.51, -1.21, 15.99], [-10.51, -6.07, 15.99], [-2.1, -8.5, 15.99], [-6.31, -3.64, 18.04], [-10.51, -3.64, 18.04], [-10.51, -1.21, 20.09], [-8.41, -2.43, 20.09], [-2.1, -8.5, 20.09], [-10.51, -6.07, 20.09], [-6.31, -3.64, 22.14], [-10.51, -3.64, 22.14], [-8.42, -2.49, 24.23], [-10.5, -1.25, 24.15], [-10.52, -6.0, 24.11], [-2.14, -8.51, 24.16], [-6.28, -3.61, 26.37], [-10.54, -3.75, 26.18], [-2.02, -8.55, 28.13], [-10.67, -6.75, 28.72], [-2.31, -6.2, 8.21], [-3.64, -4.53, 7.1], [-8.41, 0.0, 9.88], [-2.14, -3.66, 9.8], [-2.09, -1.21, 11.87], [-10.53, 1.2, 11.88], [-4.21, -4.86, 11.9], [-2.07, -6.06, 11.91], [-8.41, 0.0, 13.94], [-2.1, -3.64, 13.94], [-10.51, 1.21, 15.99], [-2.1, -1.21, 15.99], [-2.1, -6.07, 15.99], [-4.21, -4.86, 15.99], [-8.41, 0.0, 18.04], [-2.1, -3.64, 18.04], [-2.1, -1.21, 20.09], [-10.51, 1.21, 20.09], [-4.21, -4.86, 20.09], [-2.1, -6.07, 20.09], [-8.41, 0.0, 22.14], [-2.1, -3.64, 22.14], [-10.61, 1.16, 24.15], [-2.13, -1.19, 24.14], [-2.08, -6.07, 24.27], [-4.19, -4.85, 24.23], [-8.52, -0.24, 26.28], [-2.01, -3.58, 26.22], [-3.9, -4.78, 28.06], [-2.09, -6.26, 28.68], [-3.66, -7.91, 48.9], [-7.17, -6.69, 48.9], [-2.96, -4.26, 48.6], [-4.75, -5.29, 48.57], [-6.08, -9.3, 48.57], [-6.07, -9.28, 46.53], [-4.75, -5.32, 46.53], [-6.08, -9.28, 44.48], [-4.73, -5.32, 44.48], [-2.95, -4.27, 44.47], [-7.25, -6.73, 44.33], [-3.55, -7.88, 44.33], [-4.96, -5.45, 41.7], [-5.85, -9.16, 41.71], [-4.36, -1.84, 41.57], [-3.33, -7.75, 41.55], [-7.49, -6.86, 41.54], [-7.47, -6.85, 39.5], [-3.34, -7.76, 39.5], [-7.48, -6.86, 37.46], [-3.32, -7.75, 37.46], [-4.35, -1.84, 37.44], [-5.85, -9.16, 37.3], [-4.96, -5.45, 37.31], [-3.56, -7.88, 34.68], [-7.25, -6.73, 34.68], [-2.91, -4.26, 34.49], [-4.67, -5.31, 34.34], [-6.11, -9.26, 34.56], [-5.76, -9.51, 32.55], [-4.42, -5.44, 32.3], [-3.49, 0.85, 30.62], [-4.29, -5.17, 30.23], [-2.52, -4.05, 30.63], [-8.5, -5.03, 28.39], [-6.31, -8.26, 28.83], [-6.46, -3.05, 48.9], [-9.97, -1.83, 48.9], [-5.77, 0.6, 48.6], [-7.55, -0.44, 48.57], [-8.88, -4.44, 48.57], [-8.87, -4.43, 46.53], [-7.55, -0.46, 46.53], [-8.88, -4.43, 44.48], [-7.53, -0.47, 44.48], [-5.75, 0.59, 44.47], [-10.06, -1.88, 44.33], [-6.36, -3.02, 44.33], [-7.76, -0.59, 41.7], [-8.66, -4.3, 41.71], [-9.26, -7.91, 41.57], [-6.13, -2.89, 41.55], [-10.29, -2.0, 41.54], [-10.28, -2.0, 39.5], [-6.14, -2.9, 39.5], [-10.29, -2.0, 37.46], [-6.13, -2.9, 37.46], [-9.26, -7.91, 37.44], [-8.66, -4.3, 37.3], [-7.76, -0.59, 37.31], [-6.36, -3.02, 34.68], [-10.06, -1.88, 34.68], [-5.78, 0.61, 34.38], [-7.57, -0.46, 34.29], [-8.97, -4.53, 34.64], [-9.03, -4.18, 32.64], [-7.54, -0.69, 32.25], [-9.17, -3.79, 30.67], [-7.14, -0.95, 30.19], [-5.29, -0.03, 30.75], [-10.1, -1.46, 29.25], [-6.43, -3.5, 30.81], [-9.27, 1.8, 48.9], [-2.26, -0.62, 48.9], [-10.67, -5.47, 48.6], [-12.46, -6.51, 48.57], [-1.17, -3.23, 48.57], [-1.16, -3.21, 46.53], [-12.46, -6.53, 46.53], [-1.17, -3.21, 44.48], [-12.44, -6.54, 44.48], [-10.66, -5.48, 44.47], [-2.35, -0.66, 44.33], [-9.16, 1.83, 44.33], [-2.16, -10.31, 41.7], [-0.95, -3.09, 41.71], [-1.55, -6.69, 41.57], [-8.93, 1.97, 41.55], [-2.58, -0.79, 41.54], [-2.57, -0.78, 39.5], [-8.94, 1.95, 39.5], [-2.58, -0.79, 37.46], [-8.93, 1.96, 37.46], [-1.55, -6.7, 37.44], [-0.95, -3.09, 37.3], [-2.15, -10.3, 37.31], [-9.16, 1.83, 34.68], [-2.35, -0.66, 34.68], [-10.76, -5.56, 34.42], [-2.03, -10.22, 34.22], [-1.13, -3.21, 34.63], [-0.92, -3.07, 32.62], [-2.4, -9.75, 32.23], [-0.76, -2.93, 30.6], [-2.34, -9.2, 30.21], [-11.03, -4.62, 30.75], [-2.15, -0.97, 29.09], [-9.0, 2.28, 30.84]], "relaxed_positions_A": [[-6.52, 1.09, 8.21], [-9.94, -8.17, 7.1], [-4.21, -7.28, 9.88], [-8.45, -7.31, 9.8], [-8.4, -4.85, 11.87], [-6.32, -6.08, 11.88], [-8.41, 2.42, 11.9], [-6.28, 1.23, 11.91], [-4.21, -7.28, 13.94], [-8.41, -7.28, 13.94], [-6.31, -6.07, 15.99], [-8.41, -4.86, 15.99], [-6.31, 1.21, 15.99], [-8.41, 2.43, 15.99], [-4.21, -7.28, 18.04], [-8.41, -7.28, 18.04], [-8.41, -4.86, 20.09], [-6.31, -6.07, 20.09], [-8.41, 2.43, 20.09], [-6.31, 1.21, 20.09], [-4.21, -7.28, 22.14], [-8.41, -7.28, 22.14], [-6.27, -6.05, 24.14], [-8.38, -4.85, 24.15], [-6.25, 1.19, 24.11], [-8.45, 2.4, 24.54], [-4.21, -7.28, 26.33], [-8.22, -7.24, 26.06], [-8.31, 2.49, 27.22], [-6.88, 1.49, 28.74], [-4.42, -2.56, 8.21], [-5.74, -0.89, 7.1], [-0.0, 0.0, 9.88], [-4.24, -0.02, 9.8], [-6.29, -8.49, 11.87], [-4.22, -9.73, 11.88], [-6.31, -1.22, 11.9], [-4.18, -2.41, 11.91], [0.0, 0.0, 13.94], [-4.21, 0.0, 13.94], [-4.21, -9.71, 15.99], [-6.31, -8.5, 15.99], [-4.21, -2.43, 15.99], [-6.31, -1.21, 15.99], [0.0, 0.0, 18.04], [-4.21, 0.0, 18.04], [-6.31, -8.5, 20.09], [-4.21, -9.71, 20.09], [-6.31, -1.21, 20.09], [-4.21, -2.43, 20.09], [0.0, 0.0, 22.14], [-4.21, 0.0, 22.14], [-4.24, -9.69, 24.2], [-6.28, -8.48, 24.12], [-4.19, -2.41, 24.28], [-6.33, -1.24, 24.21], [-0.24, 0.04, 26.26], [-4.25, 0.09, 26.26], [-6.28, -0.99, 28.08], [-4.62, -2.52, 28.91], [-10.73, -6.2, 8.21], [-12.05, -4.53, 7.1], [-6.31, -3.64, 9.88], [-10.55, -3.66, 9.8], [-10.5, -1.21, 11.87], [-8.43, -2.44, 11.88], [-2.11, -8.5, 11.9], [-10.48, -6.06, 11.91], [-6.31, -3.64, 13.94], [-10.51, -3.64, 13.94], [-8.41, -2.43, 15.99], [-10.51, -1.21, 15.99], [-10.51, -6.07, 15.99], [-2.1, -8.5, 15.99], [-6.31, -3.64, 18.04], [-10.51, -3.64, 18.04], [-10.51, -1.21, 20.09], [-8.41, -2.43, 20.09], [-2.1, -8.5, 20.09], [-10.51, -6.07, 20.09], [-6.31, -3.64, 22.14], [-10.51, -3.64, 22.14], [-8.42, -2.48, 24.21], [-10.51, -1.24, 24.17], [-10.52, -6.0, 24.13], [-2.14, -8.5, 24.18], [-6.3, -3.61, 26.37], [-10.53, -3.74, 26.23], [-2.05, -8.54, 28.15], [-10.66, -6.75, 28.77], [-2.31, -6.2, 8.21], [-3.64, -4.53, 7.1], [-8.41, 0.0, 9.88], [-2.14, -3.66, 9.8], [-2.09, -1.21, 11.87], [-10.53, 1.2, 11.88], [-4.21, -4.86, 11.9], [-2.07, -6.06, 11.91], [-8.41, 0.0, 13.94], [-2.1, -3.64, 13.94], [-10.51, 1.21, 15.99], [-2.1, -1.21, 15.99], [-2.1, -6.07, 15.99], [-4.21, -4.86, 15.99], [-8.41, 0.0, 18.04], [-2.1, -3.64, 18.04], [-2.1, -1.21, 20.09], [-10.51, 1.21, 20.09], [-4.21, -4.86, 20.09], [-2.1, -6.07, 20.09], [-8.41, 0.0, 22.14], [-2.1, -3.64, 22.14], [-10.6, 1.17, 24.16], [-2.13, -1.19, 24.16], [-2.08, -6.07, 24.27], [-4.2, -4.84, 24.25], [-8.52, -0.23, 26.28], [-2.02, -3.57, 26.24], [-3.95, -4.79, 28.05], [-2.13, -6.26, 28.71], [-3.64, -7.9, 48.87], [-7.15, -6.68, 48.87], [-2.95, -4.25, 48.57], [-4.73, -5.29, 48.54], [-6.06, -9.29, 48.54], [-6.05, -9.28, 46.5], [-4.73, -5.31, 46.5], [-6.06, -9.28, 44.46], [-4.71, -5.32, 44.45], [-2.93, -4.26, 44.44], [-7.23, -6.73, 44.3], [-3.53, -7.87, 44.3], [-4.94, -5.45, 41.68], [-5.83, -9.16, 41.68], [-4.34, -1.83, 41.54], [-3.31, -7.74, 41.52], [-7.47, -6.85, 41.52], [-7.45, -6.85, 39.47], [-3.32, -7.75, 39.48], [-7.46, -6.85, 37.43], [-3.3, -7.75, 37.43], [-4.33, -1.84, 37.41], [-5.83, -9.16, 37.28], [-4.94, -5.44, 37.28], [-3.54, -7.87, 34.65], [-7.23, -6.73, 34.65], [-2.91, -4.26, 34.48], [-4.67, -5.32, 34.34], [-6.12, -9.27, 34.56], [-5.77, -9.5, 32.55], [-4.43, -5.45, 32.3], [-3.46, 0.89, 30.62], [-4.34, -5.19, 30.22], [-2.52, -4.1, 30.68], [-8.47, -5.04, 28.43], [-6.32, -8.3, 28.75], [-6.45, -3.05, 48.87], [-9.95, -1.83, 48.87], [-5.75, 0.6, 48.57], [-7.53, -0.43, 48.54], [-8.86, -4.44, 48.54], [-8.85, -4.42, 46.5], [-7.53, -0.46, 46.5], [-8.87, -4.42, 44.46], [-7.51, -0.46, 44.45], [-5.74, 0.59, 44.44], [-10.04, -1.87, 44.3], [-6.34, -3.02, 44.3], [-7.74, -0.59, 41.68], [-8.64, -4.3, 41.68], [-9.24, -7.9, 41.54], [-6.11, -2.89, 41.52], [-10.27, -2.0, 41.52], [-10.26, -1.99, 39.47], [-6.12, -2.9, 39.48], [-10.27, -2.0, 37.43], [-6.11, -2.89, 37.43], [-9.24, -7.91, 37.41], [-8.64, -4.3, 37.28], [-7.74, -0.59, 37.28], [-6.34, -3.02, 34.65], [-10.04, -1.87, 34.65], [-5.77, 0.6, 34.39], [-7.56, -0.46, 34.3], [-8.97, -4.55, 34.65], [-8.99, -4.2, 32.65], [-7.52, -0.67, 32.26], [-9.1, -3.77, 30.69], [-7.13, -0.92, 30.2], [-5.28, 0.02, 30.78], [-10.12, -1.5, 29.21], [-6.37, -3.43, 30.87], [-9.25, 1.81, 48.87], [-2.24, -0.61, 48.87], [-10.66, -5.47, 48.57], [-12.44, -6.5, 48.54], [-1.16, -3.22, 48.54], [-1.14, -3.21, 46.5], [-12.44, -6.53, 46.5], [-1.16, -3.21, 44.46], [-12.42, -6.53, 44.45], [-10.64, -5.48, 44.44], [-2.33, -0.66, 44.3], [-9.14, 1.84, 44.3], [-2.14, -10.3, 41.68], [-0.93, -3.09, 41.68], [-1.53, -6.69, 41.54], [-8.91, 1.97, 41.52], [-2.56, -0.78, 41.52], [-2.55, -0.78, 39.47], [-8.92, 1.96, 39.48], [-2.56, -0.78, 37.43], [-8.91, 1.96, 37.43], [-1.53, -6.69, 37.41], [-0.93, -3.09, 37.28], [-2.13, -10.3, 37.28], [-9.15, 1.84, 34.65], [-2.33, -0.66, 34.65], [-10.75, -5.57, 34.43], [-2.01, -10.23, 34.23], [-1.14, -3.22, 34.62], [-0.92, -3.08, 32.61], [-2.33, -9.78, 32.23], [-0.75, -2.98, 30.6], [-2.29, -9.19, 30.23], [-10.97, -4.63, 30.78], [-2.16, -1.0, 29.11], [-8.94, 2.2, 30.8]], "largest_force_eV_per_A": 0.07}, "notes_on_the_results": {"warnings": ["LaSeF's bare levels, and so the dipole, are those of its partly filled plane, and may be far from a real surface's. So may the line-up, where the crystals hardly bond.", "The joined cell has rearranged, moving an atom of Rb in RbAgO by 3.2 Å, and another search could end elsewhere.", "The crystals have begun to react or mix, and the values include that. These atoms have lost at least half of their shortest bonds to their own crystal, and are bonded to the other: 2 Rb of RbAgO (from O to F)."]}, "run_times": ["structure search with the learned potential PET-MAD and D3 (228 atoms): 516 s on 16 vCPUs (AMD EPYC).", "r²SCAN+rVV10 potentials and edges of a bulk crystal in our DFT code, 2 runs (6 to 12 atoms): 6 s each on 16 vCPUs (AMD EPYC).", "HSE06 band edges of a bulk crystal in our DFT code, 2 runs (6 to 12 atoms): 10 to 18 s each on 16 vCPUs (AMD EPYC).", "r²SCAN+rVV10 relaxation of a slab in our DFT code, 5 runs (108 to 228 atoms): 171 to 1,576 s each on 16 vCPUs (Intel Xeon).", "r²SCAN+rVV10 single point of a slab in our DFT code, 5 runs (108 to 228 atoms): 95 to 468 s each on 16 vCPUs (Intel Xeon)."]}